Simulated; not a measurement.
{"material": "Cmcm CaPtO₃(010) on P-42₁m AgYTe₂(100)", "family": "junctions of semiconductors and insulators", "design": {"substrate": "AgYTe2", "film": "CaPtO3", "fit": 1}, "method": "One abrupt interface between two stoichiometric slabs in vacuum, at 0 K, with the film strained to the substrate. Indices are on the axes of each space group's standard setting. Each crystal was relaxed beforehand in r²SCAN+rVV10 in VASP. The learned potential PET-MAD ranked its faces and endings, and with D3 chose the arrangement, and but for magnetic metals and some other magnets set the film's thinning and inner displacements and each slab's far face, which DFT holds as they are. r²SCAN+rVV10 in our DFT code (PAW, 480 eV, dipole correction) relaxed up to 6 Å on each side of the interface, and the same atoms of each slab alone, for up to three pairs of endings. The values are those of the pair with the highest work of separation less the cost of its two cuts, which is the potential's less what the bare slabs gain in DFT. Band edges are those of the unstrained bulk crystals in HSE06, plus any spin–orbit shift from r²SCAN in VASP, lined up by the atoms' potentials in each slab's middle, and followed to the interface along any field there.", "check_against_measurements": {"summary": "The valence offsets were compared with published measurements on 103 pairs, whatever face was measured, and the conduction offsets on 40, many of them derived from measured gaps. They were 0.91 and 0.93 eV off (root mean square). Half of the valence offsets were within 0.38 eV, but 19 missed by over 1 eV, and the worst by 3.9 eV. Sorted afterwards, those with a face that is said to be made neutral by a partly filled plane, or with a warning of a field, did no better than predicting no change, and those with a gap of over 6 eV were about 1.2 eV off. The work and the dipole are unchecked. About a fifth of the library was added after this comparison: most of its magnets, ordered alloys and semimetals, every crystal of over 24 atoms, and those with Pr, Nd or a noble gas.", "properties": {"valence offset": {"bar": "missed, with a mean error in a change of 0.92 eV, against a bar of 0.35 and 1.76 for predicting no change", "least_change_taken_as_resolved": "0.95 eV"}, "conduction offset": {"bar": "missed, with a mean error in a change of 0.70 eV, against a bar of 0.35 and 1.42 for predicting no change", "least_change_taken_as_resolved": "0.95 eV"}}}, "known_limit": "Our DFT code often warns that a k-mesh, which is shifted off Γ, lacks the crystal's symmetry. For 107 bulk crystals with that warning, the HSE06 gaps were within 0.1 eV of VASP's. Its effect on the slabs is untested.", "warnings": ["Nothing tests how far the two crystals would react in time, or whether this interface could be grown. Other faces, endings or oxygen contents can give very different values."], "caution": "Some of these results are doubtful; see the notes after them.", "substrate": {"formula": "AgYTe2", "space_group": "P-42_1m", "lattice_lengths_A": [7.124, 7.124, 4.634], "face": "(100)", "cells_in_the_ending": 1, "outer_planes_before_relaxing": "Te, AgY at 1.4 Å, Te at 2.9 Å", "on_the_relaxed_bare_face": "each element's outermost atom lies at a depth of 0.0 Å for Te, 1.6 Å for Y and 2.1 Å for Ag", "hse06_gap_eV": 1.44, "r2scan_rvv10_gap_without_spin_orbit_coupling_eV": 1.08, "spin_orbit_coupling_included": true, "bare_ionisation_energy_eV": 5.85, "bare_electron_affinity_eV": 4.41}, "film": {"formula": "CaPtO3", "space_group": "Cmcm", "lattice_lengths_A": [3.142, 9.849, 7.357], "face": "(010)", "cells_in_the_ending": 1, "outer_planes_before_relaxing": "O, Pt at 1.3 Å, O at 2.1 Å, O at 2.5 Å (the cut goes through a plane of O₂, and leaves it partly filled, with O)", "on_the_relaxed_bare_face": "each element's outermost atom lies at a depth of 0.0 Å for O, 1.2 Å for Pt and 3.6 Å for Ca", "note": "The lattice lengths are the unstrained crystal's, and the bare levels the strained film's.", "hse06_gap_eV": 3.11, "r2scan_rvv10_gap_without_spin_orbit_coupling_eV": 1.64, "spin_orbit_coupling_included": true, "bare_ionisation_energy_eV": 8.97, "bare_electron_affinity_eV": 5.86}, "fit": "3 cells of CaPtO₃(010) on 2 of AgYTe₂(100), with [001] along [010], in 66.0 Å² and 206 atoms; the film is strained by −1.7% and −3.2% in the plane and +2.5% along its normal", "values": {"valence_offset_eV": -1.49, "conduction_offset_eV": 0.18, "work_of_separation_J_per_m2": 2.98, "shortest_distance_across_A": 2.05, "interface_dipole_eV": 1.63, "alignment": "straddling (type I), with the lower conduction edge in AgYTe₂ and the higher valence edge in AgYTe₂"}, "standard_errors": {"valence_offset_eV": 0.1, "conduction_offset_eV": 0.1, "interface_dipole_eV": 0.1}, "definitions": {"valence_offset_eV": "The film's valence edge less the substrate's.", "conduction_offset_eV": "The film's conduction edge less the substrate's.", "work_of_separation_J_per_m2": "The energy to part the interface into two relaxed slabs, with the film still strained.", "shortest_distance_across_A": "The shortest distance between an atom of the substrate and one of the film.", "interface_dipole_eV": "How far joining raises the film's levels against the substrate's, from where a common vacuum level puts them.", "standard_errors": "Rough allowances for tied endings, a field in a slab, charge in r²SCAN's bands or a semimetal's gap on the k-mesh. They aren't statistical, and leave out the method's own error."}, "search": ["the learned potential PET-MAD, with D3's dispersion, relaxed 32 placings of 3 pairs of endings, and has a work of separation of 2.92 J/m² for this one", "AgYTe₂ ends, before relaxing and in one cell of its face, in Te, AgY at 1.4 Å, Te at 2.9 Å", "CaPtO₃ ends, before relaxing and in one cell of its face, in O, Pt at 1.3 Å, O at 2.1 Å, O at 2.5 Å (the cut goes through a plane of O₂, and leaves it partly filled, with O)"], "other_endings": [], "bonding": "shortest distance across 2.05 Å (O–Y, the film's atom first); contacts within 1.17 times their covalent radii and 0.7 Å of both atoms' shortest: O–Y 9.1 per nm² at 2.05–2.32 Å, O–Ag 3.0 per nm² at 2.35–2.40 Å, Pt–Te 3.0 per nm² at 2.64–3.19 Å, Pt–Ag 1.5 per nm² at 3.07 Å", "structure": {"cell_A": [[0.0, 7.124, 0.0], [-9.267, 0.0, 0.0], [0.0, 0.0, 64.8]], "symbols": "Te Ag Y Te Te Ag Y Te Te Ag Y Te Te Ag Y Te Te Ag Y Te Te Ag Y Te Te Ag Y Te Te Ag Y Te Te Ag Y Te Te Ag Y Te Te Ag Y Te Te Ag Y Te Te Ag Y Te Te Ag Y Te O Pt O O Ca Ca O O O Pt Pt O O O Ca Ca O O O Pt Pt O O O Ca Ca O O O Pt Pt O O O Ca Ca O O O Pt Pt O O O Ca Ca O O Pt O O Pt O O Ca Ca O O O Pt Pt O O O Ca Ca O O O Pt Pt O O O Ca Ca O O O Pt Pt O O O Ca Ca O O O Pt Pt O O O Ca Ca O O Pt O O Pt O O Ca Ca O O O Pt Pt O O O Ca Ca O O O Pt Pt O O O Ca Ca O O O Pt Pt O O O Ca Ca O O O Pt Pt O O O Ca Ca O O Pt O", "substrate_atoms": 56, "positions_from_the_learned_potential_A": [[-1.11, 2.34, 6.51], [-5.47, 0.66, 8.63], [-3.44, 3.38, 8.11], [-1.12, 5.1, 9.45], [-3.34, 1.52, 10.41], [-4.68, 3.66, 11.77], [-0.97, 7.07, 11.76], [-3.31, 5.68, 13.19], [-1.32, 2.12, 13.87], [-4.63, 0.0, 15.31], [-3.7, 3.56, 15.31], [-1.32, 5.0, 16.75], [-3.31, 1.44, 17.43], [-4.63, 3.56, 18.87], [-0.94, 0.0, 18.87], [-3.31, 5.68, 20.32], [-1.32, 2.12, 20.99], [-4.63, 0.0, 22.44], [-3.7, 3.56, 22.44], [-1.32, 5.0, 23.88], [-3.31, 1.44, 24.56], [-4.68, 3.44, 26.04], [-0.95, 0.0, 26.02], [-3.28, 5.54, 27.32], [-1.32, 2.04, 28.22], [-5.08, 6.73, 29.02], [-2.98, 1.98, 31.12], [-0.5, 4.16, 30.64], [-5.75, 2.34, 6.51], [-0.83, 0.66, 8.63], [-8.07, 3.38, 8.11], [-5.76, 5.1, 9.45], [-7.97, 1.52, 10.41], [-0.04, 3.66, 11.77], [-5.61, 7.07, 11.76], [-7.94, 5.68, 13.19], [-5.96, 2.12, 13.87], [0.0, 0.0, 15.31], [-8.33, 3.56, 15.31], [-5.96, 5.0, 16.75], [-7.94, 1.44, 17.43], [0.0, 3.56, 18.87], [-5.57, 0.0, 18.87], [-7.94, 5.68, 20.32], [-5.96, 2.12, 20.99], [0.0, 0.0, 22.44], [-8.33, 3.56, 22.44], [-5.96, 5.0, 23.88], [-7.94, 1.44, 24.56], [-0.03, 3.46, 26.09], [-5.56, 7.08, 26.01], [-7.93, 5.59, 27.34], [-6.15, 2.14, 28.22], [-0.64, 6.51, 29.02], [-7.62, 2.05, 31.5], [-5.36, 3.98, 30.21], [-3.1, 3.06, 58.29], [-1.55, 2.88, 57.12], [-1.55, 4.57, 56.13], [-0.01, 2.25, 55.83], [-1.55, 1.03, 54.61], [-0.01, 4.36, 54.59], [-1.55, 5.93, 53.44], [-1.55, 3.03, 53.34], [-0.01, 0.89, 52.99], [-0.01, 2.67, 52.08], [-0.01, 6.24, 52.12], [-0.01, 4.45, 51.23], [-1.55, 6.58, 50.82], [-1.55, 2.32, 50.82], [-3.1, 0.89, 49.6], [-1.55, 4.45, 49.56], [-0.01, 5.88, 48.35], [-0.01, 3.02, 48.35], [-1.55, 0.89, 47.94], [-1.55, 2.67, 47.06], [-1.55, 6.23, 47.06], [-1.55, 4.45, 46.18], [-0.01, 6.58, 45.77], [-0.01, 2.32, 45.77], [-1.55, 0.89, 44.55], [-0.01, 4.45, 44.52], [-1.55, 5.88, 43.3], [-1.55, 3.02, 43.3], [-0.01, 0.89, 42.89], [-0.01, 2.67, 42.01], [-0.01, 6.23, 42.01], [-0.01, 4.45, 41.13], [-1.55, 6.58, 40.73], [-1.55, 2.32, 40.73], [-3.1, 0.89, 39.51], [-1.55, 4.45, 39.47], [-0.01, 5.88, 38.25], [-0.01, 3.02, 38.25], [-1.55, 0.89, 37.85], [-1.56, 2.67, 36.98], [-1.56, 6.24, 36.96], [-1.58, 4.45, 36.08], [-3.1, 6.59, 35.67], [-3.11, 2.31, 35.73], [-1.6, 0.91, 34.38], [-0.02, 4.52, 34.48], [-1.55, 5.78, 33.27], [-3.05, 2.37, 33.13], [-0.04, 6.42, 32.02], [-1.64, 0.13, 31.05], [-6.19, 3.06, 58.29], [-4.64, 2.88, 57.12], [-4.64, 4.57, 56.13], [-3.1, 2.25, 55.83], [-4.64, 1.03, 54.61], [-3.1, 4.36, 54.59], [-4.64, 5.93, 53.44], [-4.64, 3.03, 53.34], [-3.1, 0.89, 52.99], [-3.1, 2.67, 52.08], [-3.1, 6.24, 52.12], [-3.1, 4.45, 51.23], [-4.64, 6.58, 50.82], [-4.64, 2.32, 50.82], [-6.19, 0.89, 49.6], [-4.64, 4.45, 49.56], [-3.1, 5.88, 48.35], [-3.1, 3.02, 48.35], [-4.64, 0.89, 47.94], [-4.64, 2.67, 47.06], [-4.64, 6.23, 47.06], [-4.64, 4.45, 46.18], [-3.1, 6.58, 45.77], [-3.1, 2.32, 45.77], [-4.64, 0.89, 44.55], [-3.1, 4.45, 44.52], [-4.64, 5.88, 43.3], [-4.64, 3.02, 43.3], [-3.1, 0.89, 42.89], [-3.1, 2.67, 42.01], [-3.1, 6.23, 42.01], [-3.1, 4.45, 41.13], [-4.64, 6.58, 40.73], [-4.64, 2.32, 40.73], [-6.19, 0.89, 39.51], [-4.64, 4.45, 39.47], [-3.1, 5.88, 38.25], [-3.1, 3.02, 38.25], [-4.64, 0.89, 37.85], [-4.64, 2.67, 36.99], [-4.64, 6.24, 36.95], [-4.66, 4.44, 36.07], [-6.18, 6.58, 35.67], [-6.16, 2.31, 35.75], [-4.69, 1.05, 34.21], [-3.12, 4.38, 34.41], [-4.69, 5.78, 33.27], [-6.48, 2.31, 33.21], [-3.12, 6.42, 32.16], [-4.6, 0.29, 31.2], [-0.01, 3.06, 58.29], [-7.73, 2.88, 57.12], [-7.73, 4.57, 56.13], [-6.19, 2.25, 55.83], [-7.73, 1.03, 54.61], [-6.18, 4.36, 54.59], [-7.73, 5.93, 53.44], [-7.73, 3.03, 53.34], [-6.19, 0.89, 52.99], [-6.19, 2.67, 52.08], [-6.19, 6.24, 52.12], [-6.19, 4.45, 51.23], [-7.73, 6.58, 50.82], [-7.73, 2.32, 50.82], [-0.01, 0.89, 49.6], [-7.73, 4.45, 49.56], [-6.19, 5.88, 48.35], [-6.19, 3.02, 48.35], [-7.73, 0.89, 47.94], [-7.73, 2.67, 47.06], [-7.73, 6.23, 47.06], [-7.73, 4.45, 46.18], [-6.19, 6.58, 45.77], [-6.19, 2.32, 45.77], [-7.73, 0.89, 44.55], [-6.19, 4.45, 44.52], [-7.73, 5.88, 43.3], [-7.73, 3.02, 43.3], [-6.19, 0.89, 42.89], [-6.19, 2.67, 42.01], [-6.19, 6.23, 42.01], [-6.19, 4.45, 41.13], [-7.73, 6.58, 40.73], [-7.73, 2.32, 40.73], [-0.01, 0.89, 39.51], [-7.73, 4.45, 39.47], [-6.19, 5.88, 38.25], [-6.19, 3.02, 38.25], [-7.73, 0.89, 37.85], [-7.73, 2.67, 36.98], [-7.72, 6.23, 36.97], [-7.72, 4.45, 36.08], [-0.01, 6.59, 35.69], [-0.02, 2.34, 35.66], [-7.71, 0.87, 34.59], [-6.19, 4.35, 34.38], [-7.75, 5.63, 33.1], [-9.14, 1.25, 32.9], [-6.2, 6.41, 32.04], [-7.73, 7.06, 30.89]], "relaxed_positions_A": [[-1.11, 2.34, 6.51], [-5.47, 0.66, 8.63], [-3.44, 3.38, 8.11], [-1.12, 5.1, 9.45], [-3.34, 1.52, 10.41], [-4.68, 3.66, 11.77], [-0.97, 7.07, 11.76], [-3.31, 5.68, 13.19], [-1.32, 2.12, 13.87], [-4.63, 0.0, 15.31], [-3.7, 3.56, 15.31], [-1.32, 5.0, 16.75], [-3.31, 1.44, 17.43], [-4.63, 3.56, 18.87], [-0.94, 0.0, 18.87], [-3.31, 5.68, 20.32], [-1.32, 2.12, 20.99], [-4.63, 0.0, 22.44], [-3.7, 3.56, 22.44], [-1.32, 5.0, 23.88], [-3.31, 1.44, 24.56], [-4.73, 3.4, 26.05], [-0.96, -0.01, 26.0], [-3.28, 5.49, 27.3], [-1.25, 1.99, 28.25], [-5.1, 6.74, 29.01], [-3.0, 1.96, 31.14], [-0.47, 4.2, 30.67], [-5.75, 2.34, 6.51], [-0.83, 0.66, 8.63], [-8.07, 3.38, 8.11], [-5.76, 5.1, 9.45], [-7.97, 1.52, 10.41], [-0.04, 3.66, 11.77], [-5.61, 7.07, 11.76], [-7.94, 5.68, 13.19], [-5.96, 2.12, 13.87], [0.0, 0.0, 15.31], [-8.33, 3.56, 15.31], [-5.96, 5.0, 16.75], [-7.94, 1.44, 17.43], [0.0, 3.56, 18.87], [-5.57, 0.0, 18.87], [-7.94, 5.68, 20.32], [-5.96, 2.12, 20.99], [0.0, 0.0, 22.44], [-8.33, 3.56, 22.44], [-5.96, 5.0, 23.88], [-7.94, 1.44, 24.56], [-0.11, 3.44, 26.05], [-5.55, 7.08, 25.99], [-7.94, 5.54, 27.33], [-6.17, 2.14, 28.29], [-0.62, 6.49, 29.04], [-7.62, 2.04, 31.53], [-5.34, 4.01, 30.23], [-3.09, 3.06, 58.31], [-1.55, 2.88, 57.15], [-1.55, 4.57, 56.16], [-0.0, 2.25, 55.86], [-1.55, 1.04, 54.63], [-0.0, 4.37, 54.61], [-1.55, 5.93, 53.46], [-1.55, 3.03, 53.37], [-0.01, 0.9, 53.01], [-0.0, 2.67, 52.11], [-0.0, 6.24, 52.14], [-0.0, 4.45, 51.25], [-1.55, 6.59, 50.84], [-1.55, 2.32, 50.84], [-3.09, 0.89, 49.63], [-1.55, 4.46, 49.59], [-0.0, 5.88, 48.37], [-0.0, 3.03, 48.37], [-1.55, 0.89, 47.96], [-1.55, 2.67, 47.08], [-1.55, 6.24, 47.08], [-1.55, 4.45, 46.2], [-0.0, 6.59, 45.8], [-0.0, 2.32, 45.8], [-1.55, 0.89, 44.58], [-0.0, 4.46, 44.54], [-1.55, 5.88, 43.33], [-1.55, 3.03, 43.32], [-0.0, 0.89, 42.92], [-0.0, 2.67, 42.04], [-0.0, 6.24, 42.04], [-0.0, 4.45, 41.16], [-1.55, 6.59, 40.75], [-1.55, 2.32, 40.75], [-3.09, 0.89, 39.53], [-1.55, 4.46, 39.5], [-0.0, 5.88, 38.28], [-0.0, 3.03, 38.28], [-1.55, 0.89, 37.87], [-1.55, 2.67, 37.0], [-1.56, 6.24, 36.98], [-1.57, 4.45, 36.09], [-3.1, 6.6, 35.69], [-3.1, 2.3, 35.75], [-1.59, 0.92, 34.39], [-0.01, 4.51, 34.5], [-1.55, 5.81, 33.32], [-3.05, 2.4, 33.13], [-0.04, 6.41, 32.05], [-1.64, 0.12, 31.08], [-6.18, 3.06, 58.31], [-4.64, 2.88, 57.15], [-4.64, 4.57, 56.16], [-3.09, 2.25, 55.86], [-4.64, 1.04, 54.63], [-3.09, 4.37, 54.61], [-4.64, 5.93, 53.46], [-4.64, 3.03, 53.37], [-3.1, 0.9, 53.01], [-3.09, 2.67, 52.11], [-3.09, 6.24, 52.14], [-3.09, 4.45, 51.25], [-4.64, 6.59, 50.84], [-4.64, 2.32, 50.84], [-6.18, 0.89, 49.63], [-4.64, 4.46, 49.59], [-3.09, 5.88, 48.37], [-3.09, 3.03, 48.37], [-4.64, 0.89, 47.96], [-4.64, 2.67, 47.08], [-4.64, 6.24, 47.08], [-4.64, 4.45, 46.2], [-3.09, 6.59, 45.8], [-3.09, 2.32, 45.8], [-4.64, 0.89, 44.58], [-3.09, 4.46, 44.54], [-4.64, 5.88, 43.33], [-4.64, 3.03, 43.32], [-3.09, 0.89, 42.92], [-3.09, 2.67, 42.04], [-3.09, 6.24, 42.04], [-3.09, 4.45, 41.16], [-4.64, 6.59, 40.75], [-4.64, 2.32, 40.75], [-6.18, 0.89, 39.53], [-4.64, 4.46, 39.5], [-3.09, 5.88, 38.28], [-3.09, 3.03, 38.28], [-4.64, 0.89, 37.87], [-4.63, 2.67, 37.01], [-4.64, 6.24, 36.97], [-4.65, 4.44, 36.09], [-6.18, 6.59, 35.7], [-6.16, 2.3, 35.78], [-4.7, 1.07, 34.23], [-3.11, 4.41, 34.42], [-4.69, 5.84, 33.34], [-6.47, 2.33, 33.23], [-3.12, 6.44, 32.19], [-4.6, 0.29, 31.21], [-0.0, 3.06, 58.31], [-7.73, 2.88, 57.15], [-7.72, 4.57, 56.16], [-6.18, 2.25, 55.86], [-7.73, 1.04, 54.63], [-6.18, 4.37, 54.61], [-7.73, 5.93, 53.46], [-7.72, 3.03, 53.37], [-6.19, 0.9, 53.01], [-6.18, 2.67, 52.11], [-6.18, 6.24, 52.14], [-6.18, 4.45, 51.25], [-7.73, 6.59, 50.84], [-7.73, 2.32, 50.84], [-0.0, 0.89, 49.63], [-7.73, 4.46, 49.59], [-6.18, 5.88, 48.37], [-6.18, 3.03, 48.37], [-7.73, 0.89, 47.96], [-7.73, 2.67, 47.08], [-7.73, 6.24, 47.08], [-7.73, 4.45, 46.2], [-6.18, 6.59, 45.8], [-6.18, 2.32, 45.8], [-7.73, 0.89, 44.58], [-6.18, 4.46, 44.54], [-7.73, 5.88, 43.33], [-7.73, 3.03, 43.32], [-6.18, 0.89, 42.92], [-6.18, 2.67, 42.04], [-6.18, 6.24, 42.04], [-6.18, 4.45, 41.16], [-7.73, 6.59, 40.75], [-7.73, 2.32, 40.75], [-0.0, 0.89, 39.53], [-7.73, 4.46, 39.5], [-6.18, 5.88, 38.28], [-6.18, 3.03, 38.28], [-7.73, 0.89, 37.87], [-7.72, 2.68, 37.0], [-7.72, 6.24, 36.99], [-7.71, 4.45, 36.09], [-0.01, 6.59, 35.71], [-0.01, 2.34, 35.69], [-7.71, 0.87, 34.6], [-6.19, 4.36, 34.4], [-7.75, 5.67, 33.16], [-9.13, 1.29, 32.93], [-6.2, 6.45, 32.1], [-7.74, 7.04, 30.91]], "largest_force_eV_per_A": 0.058}, "notes_on_the_results": {"warnings": ["The slab of CaPtO₃ carries a field, by which its levels are put 0.64 eV higher at the interface than in its middle. The values are less sure for that.", "Alone, the slab of CaPtO₃ has states deep in its gap, as a face that isn't fully reconstructed does. Its bare levels, the dipole and the work may therefore be far from a real surface's, and so may the line-up where the crystals hardly bond.", "The joined cell has rearranged, moving an atom of Y in AgYTe₂ by 2.6 Å and an atom of O in CaPtO₃ by 1.5 Å, and another search could end elsewhere."]}, "run_times": ["structure search with the learned potential PET-MAD and D3 (206 atoms): 645 s on 16 vCPUs (AMD EPYC).", "r²SCAN+rVV10 potentials and edges of a bulk crystal in our DFT code, 2 runs (8 to 10 atoms): 5 to 6 s each on 16 vCPUs (AMD EPYC).", "HSE06 band edges of a bulk crystal in our DFT code, 2 runs (8 to 10 atoms): 6 to 19 s each on 16 vCPUs (AMD EPYC).", "r²SCAN+rVV10 relaxation of a slab in our DFT code, 3 runs (56 to 206 atoms): 85 to 709 s each on 16 vCPUs (AMD EPYC, Intel Xeon).", "r²SCAN+rVV10 single point of a slab in our DFT code, 3 runs (56 to 206 atoms): 23 to 330 s each on 16 vCPUs (AMD EPYC, Intel Xeon)."]}